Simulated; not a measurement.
{"subject": "How a conductor's surface scatters electrons", "conductor": "MoSi2 (C11b)", "axes_of_its_indices_A_and_degrees": [3.202, 3.202, 7.818, 90.0, 90.0, 90.0], "face": "MoSi2(110)", "its_state": "a thin quenched layer of SiO2", "cell's_area_A2": 141.6, "method": "Reflections of Bloch states by plane-wave PAW DFT, on structures relaxed in r²SCAN.", "no_result": {"r²SCAN": "The cell is too narrow for this Fermi surface, as uniform scattering among the states that it can join would lose only 0.42 of the drift.", "PBEsol": "The cell is too narrow for this Fermi surface, as uniform scattering among the states that it can join would lose only 0.47 of the drift.", "LAK": "The cell is too narrow for this Fermi surface, as uniform scattering among the states that it can join would lose only 0.39 of the drift."}, "our_tests": "Wider cells didn't settle this. In r²SCAN, in six cells of MoSi2(110) with 1.5 to 3.1 times the usual area, uniform scattering would still lose only 0.46 to 0.76 of the drift. One adsorbed O's cross-section scattered between 23 and 51 Å² in them, each with a mesh's error of 16 to 31%, against 9 Å² in the usual cell.", "run_times": ["r²SCAN relaxation of a face in the DFT code, 3 runs (120 to 174 atoms): 10 to 22 s each on one H200.", "r²SCAN Fermi surface of the perfect crystal (3 atoms): 7 s on 16 vCPUs (AMD EPYC).", "PBEsol Fermi surface of the perfect crystal (3 atoms): 6 s on 16 vCPUs (AMD EPYC).", "anneals by molecular dynamics, and relaxations with a learned potential, and not DFT, 2 runs (174 atoms): 172 to 216 s each on one shared H100.", "r²SCAN reflections at a slab's faces in the DFT code, 2 runs (264 to 372 atoms): 516 to 800 s each on one H200.", "PBEsol reflections at a slab's faces in the DFT code, 2 runs (264 to 372 atoms): 513 to 761 s each on one H200.", "LAK Fermi surface of the perfect crystal (3 atoms): 10 s on 16 vCPUs (AMD EPYC).", "LAK reflections at a slab's faces in the DFT code, 2 runs (264 to 372 atoms): 537 to 733 s each on one H200."]}